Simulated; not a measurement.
{"reaction": "HfF4 + SnCl4 → HfClF3 + SnCl3F", "what": "Exchange of ligands in the gas: F on Hf changes places with Cl on the Sn of SnCl4.", "about": "One reaction of two uncharged molecules in the gas. The first is a precursor for atomic layer or chemical vapour deposition, a fragment of one or the product of its earlier exchanges, and the other a co-reactant, etchant, by-product or radical that it may meet. Such reactions run where doses overlap, and are only analogues of those on a surface. The reaction was listed by rule, so the same pair may react faster in another way, and its molecules may never have been made. Each is taken as a monomer, though some, such as BH3 and many of Al's, dimerise. Formulas show which atoms are joined, and no multiple bonds.", "method": {"program": "PySCF 2.15.1, in Gaussian basis sets with density fitting. Elements beyond Kr have scalar-relativistic core potentials, and lighter ones no relativity.", "search": "The learned potential OrbMol-v2 searched each molecule's shapes, conformers and spins. It sought the path from random guesses with the bonds half made, and by drawing the free molecules together, and followed each saddle down on both sides. Isomers of one complex are taken to interconvert freely.", "structures": "The lowest few forms of each molecule and the lowest path's saddles were relaxed in ωB97X-D3(BJ), in def2-TZVP with def2-SVP on C and H. So were that path's intermediates, and the reactants' complex and the deepest one where the potential binds them by over 34 kJ/mol, in one whole spin. That functional also gave the harmonic vibrations (by finite differences), the dipoles, the Mayer bond orders and the Hirshfeld charges, whose free atoms are spherical, spin-restricted Hartree–Fock ones.", "energies": "Single points on those structures in def2-TZVPD, with no counterpoise correction. ωB97M-V is the main method, and each molecule has the spin that is lowest in it. Open shells are unrestricted, and so is a singlet saddle, pair's complex or molecule with a partly filled d shell, where ωB97X-D3(BJ) finds that lower. Those states were tested for stability only in that functional, from which the others start. The d⁰ molecules of Cr, Ru and Os were tested too, unless a doubt says otherwise, but are taken as open shells only where all four functionals prefer that by 8 kJ/mol or more, since exact exchange favours it. Other singlet molecules are restricted and untested. r²SCAN has no exact exchange, and usually puts barriers too low. Spin–orbit coupling is left out, but for the levels of free O, OH and halogen atoms, which are from separate first-order PBE0 runs in our DFT code.", "CCSD(T)": "On restricted Hartree–Fock orbitals with a frozen core, in def2-TZVPP, plus MP2's change on going to def2-QZVPP. It isn't extrapolated to a complete basis. Transition metals' outer s and p shells, and the d shells of Ga to Br and In to I, are correlated in these valence bases with no counterpoise correction, which overbinds their saddles and complexes (by up to 26 kJ/mol, or 39%, in a few tests in MP2).", "thermal_terms": "Ideal gases at 1 bar, of rigid rotors with unscaled harmonic vibrations, each in one conformer. The entropy of modes under about 100 cm⁻¹ is damped by Grimme's formula. All the methods share these terms.", "rates": "Transition-state theory from the free reactants over each saddle, with Eckart's tunnelling. That is in series with their meeting, as hard spheres 5 Å across, and with the products' parting, by detailed balance with such a meeting (or for a single product, with its falling apart at kT/h). They're forward rates, in the limit of high pressure, with any complex in a steady state. An error of 10 kJ/mol changes one eightfold at 300 °C. The shared entropies' error can be tenfold too, and isn't in the spread."}, "known_errors": ["Against measurements on small molecules, ωB97M-V missed three of our five marks. Its reaction enthalpies are off by 7 kJ/mol on average (8%) in 27 cases with no transition metal, which passed, and by 20 (24%) in 14 with one, which missed. Its 16 rates of abstraction are off threefold on average, which passed. Its 12 other rates are off twentyfold, and their changes between like cases by 106%, which missed. The worst are its only two of transition metals: Ti(NMe2)4 with NH3 is ten million times too slow, for no known reason, and Fe(CO)4 with H2, which changes spin, 20,000 times too fast. Its 20 activation energies are off by 7 kJ/mol (42%), which missed. In that order CCSD(T), which lacks that Ti case, is off by 6%, 16%, elevenfold, eightfold and 21%. Four more cases have no calculated rate. Nearly all the rates are of silanes and germanes, and none is of Mo, W, Ru, Rh or Ir, nor of an exchange between centres, a silylation, an addition to an oxo or a transfer of O.", "In 47 random cases with a rate, most of them small, a separate search from other random starts gave one over ten times higher in 1 (2%), by 300,000 times, and over ten times lower in 2.", "DFT refines only the potential's lowest saddle for a stage, unless that fails. "], "molecules": {"HfF4": {"spin": "singlet", "reacting_bonds": ["Hf–F 1.90 Å, order 0.98"], "charges_e": ["Hf +1.07"], "dipole_D": 0.01, "symmetry_number": 12}, "SnCl4": {"spin": "singlet", "reacting_bonds": ["Sn–Cl 2.28 Å, order 1.04"], "charges_e": ["Sn +0.56"], "dipole_D": 0.02, "symmetry_number": 12}, "HfClF3": {"spin": "singlet", "reacting_bonds": ["Hf–Cl 2.34 Å, order 1.08"], "charges_e": ["Hf +0.96"], "dipole_D": 0.05, "symmetry_number": 3}, "SnCl3F": {"spin": "singlet", "reacting_bonds": ["Sn–F 1.89 Å, order 0.87"], "charges_e": ["Sn +0.65"], "dipole_D": 1.12, "symmetry_number": 3}}, "reaction_enthalpy_at_298_K_kJ_mol": {"ωB97M-V": 52.5, "PW6B95-D3(BJ)": 52.8, "PBE0-D3(BJ)": 53.8, "r²SCAN-D4": 49.5, "CCSD(T)": 52.5, "range": "4.3 kJ/mol, 8% of their mean size", "signs": "agree"}, "of_which_zero_point_kJ_mol": 0.1, "reaction_entropy_at_298_K_J_mol_K": 24.7, "ωB97M-V_reaction_free_energy_at_1_bar_kJ_mol": {"100 °C": 43.3, "200 °C": 40.8, "300 °C": 38.3, "400 °C": 35.8}, "paths": [{"whole_spin": "singlet", "tries": 64, "path": "The lowest found. A lower one may exist.", "stages": [{"saddle_between": "the reactants' complex and an intermediate with both the old and the new bonds, by descents in DFT", "imaginary_mode_cm-1": "27i", "enthalpy_over_the_free_reactants_at_298_K_kJ_mol": {"ωB97M-V": -12.5, "PW6B95-D3(BJ)": -10.0, "PBE0-D3(BJ)": -5.3, "r²SCAN-D4": -16.1, "CCSD(T)": -12.2, "range": "10.8 kJ/mol, 96% of their mean size", "signs": "agree"}, "of_which_zero_point_kJ_mol": 2.8, "entropy_at_298_K_J_mol_K": -157.3, "parting": ["Hf–F 2.14 Å, order 0.40", "Sn–Cl 2.57 Å, order 0.56"], "forming": ["Hf–Cl 2.53 Å, order 0.58", "Sn–F 2.06 Å, order 0.42"], "charge_on_the_first_reactants_atoms_e": -0.08, "structure_Å": "Hf 0.00 0.00 0.00; F 0.44 0.71 1.71; F -1.06 -1.50 0.47; F -0.76 -0.04 -2.01; F 1.72 -0.49 -0.64; Sn -2.00 1.43 -2.74; Cl -1.91 0.33 -4.73; Cl -4.00 0.93 -1.78; Cl -1.70 3.58 -3.46; Cl -1.04 2.25 -0.50"}, {"no_barrier": "On the potential the free products can fall together into an intermediate with both the old and the new bonds with no barrier. ωB97X-D3(BJ) single points at 18 places on that approach, from +1 to -82 kJ/mol over those molecules in their lowest spins, show none over 4 kJ/mol, though one between two of them wouldn't show, and that functional and basis tend to bind more than ωB97M-V does."}]}], "rates": {"°C": [100, 200, 300, 400], "log10_rate_constant_cm3_per_molecule_and_s": {"ωB97M-V": [-15.8, -14.2, -13.6, -13.6], "PW6B95-D3(BJ)": [-15.8, -14.3, -13.8, -13.7], "PBE0-D3(BJ)": [-16.0, -14.5, -14.1, -14.1], "r²SCAN-D4": [-15.3, -13.9, -13.3, -13.3], "CCSD(T)": [-15.8, -14.2, -13.6, -13.6], "range": [0.7, 0.6, 0.8, 0.8]}, "ωB97M-V_log10_chance_per_collision": [-6.1, -4.6, -4.0, -4.0], "ωB97M-V_limited_at_300_°C_by": "a saddle", "ωB97M-V_tunnelling_factor_at_the_highest_saddle": [1.0, 1.0, 1.0, 1.0]}, "doubts": ["Some of these results are doubtful; see the notes after them."], "notes_on_the_results": {"doubts": ["Its highest saddle lies below the free reactants in electronic energy, where transition-state theory overstates the rate. No barrier was sought on the way into the complex before it."]}, "run_times": ["search over shapes, conformers and spins, with the learned potential OrbMol-v2, 4 runs (5 atoms): 13 to 18 s each on 4 vCPUs (AMD EPYC, Intel Xeon).", "ωB97X-D3(BJ) relaxations and vibrations, and single points in four functionals, in PySCF, 4 runs (5 atoms): 80 to 148 s each on 8 vCPUs (AMD EPYC, Intel Xeon).", "search for a reaction's path, with the learned potential OrbMol-v2 (10 atoms): 219 s on 16 vCPUs (AMD EPYC).", "ωB97X-D3(BJ) saddle search and vibrations, and single points in four functionals, in PySCF (10 atoms): 4,796 s on 16 vCPUs (Intel Xeon).", "ωB97X-D3(BJ) single points along a path, in PySCF (10 atoms): 480 s on 16 vCPUs (AMD EPYC).", "ωB97X-D3(BJ) relaxation of a complex, its vibrations, and single points in four functionals, in PySCF, 2 runs (10 atoms): 1,724 to 2,070 s each on 16 vCPUs (AMD EPYC).", "CCSD(T) in a triple-zeta basis, and MP2 in that and a quadruple-zeta one, in PySCF (10 atoms): 5,749 s on 32 vCPUs (Intel Xeon).", "CCSD(T) in a triple-zeta basis, and MP2 in that and a quadruple-zeta one, in PySCF, 4 runs (5 atoms): 209 to 310 s each on 8 vCPUs (AMD EPYC)."]}